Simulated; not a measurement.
{"material": "I-42d AgInTe₂(001) on I4/mmm Sr₄P₂O(001)", "family": "junctions of semiconductors and insulators", "design": {"substrate": "Sr4P2O", "film": "AgInTe2", "fit": 1}, "method": "One abrupt interface between two stoichiometric slabs in vacuum, at 0 K, with the film strained to the substrate. Indices are on the axes of each space group's standard setting. Each crystal was relaxed beforehand in r²SCAN+rVV10 in VASP. The learned potential PET-MAD ranked its faces and endings, and with D3 chose the arrangement, and but for magnetic metals and some other magnets set the film's thinning and inner displacements and each slab's far face, which DFT holds as they are. r²SCAN+rVV10 in our DFT code (PAW, 480 eV, dipole correction) relaxed up to 6 Å on each side of the interface, and the same atoms of each slab alone, for up to three pairs of endings. The values are those of the pair with the highest work of separation less the cost of its two cuts, which is the potential's less what the bare slabs gain in DFT. Band edges are those of the unstrained bulk crystals in HSE06, plus any spin–orbit shift from r²SCAN in VASP, lined up by the atoms' potentials in each slab's middle, and followed to the interface along any field there.", "check_against_measurements": {"summary": "The valence offsets were compared with published measurements on 103 pairs, whatever face was measured, and the conduction offsets on 40, many of them derived from measured gaps. They were 0.91 and 0.93 eV off (root mean square). Half of the valence offsets were within 0.38 eV, but 19 missed by over 1 eV, and the worst by 3.9 eV. Sorted afterwards, those with a face that is said to be made neutral by a partly filled plane, or with a warning of a field, did no better than predicting no change, and those with a gap of over 6 eV were about 1.2 eV off. The work and the dipole are unchecked. About a fifth of the library was added after this comparison: most of its magnets, ordered alloys and semimetals, every crystal of over 24 atoms, and those with Pr, Nd or a noble gas.", "properties": {"valence offset": {"bar": "missed, with a mean error in a change of 0.92 eV, against a bar of 0.35 and 1.76 for predicting no change", "least_change_taken_as_resolved": "0.95 eV"}, "conduction offset": {"bar": "missed, with a mean error in a change of 0.70 eV, against a bar of 0.35 and 1.42 for predicting no change", "least_change_taken_as_resolved": "0.95 eV"}}}, "known_limit": "Our DFT code often warns that a k-mesh, which is shifted off Γ, lacks the crystal's symmetry. For 107 bulk crystals with that warning, the HSE06 gaps were within 0.1 eV of VASP's. Its effect on the slabs is untested.", "warnings": ["Nothing tests how far the two crystals would react in time, or whether this interface could be grown. Other faces, endings or oxygen contents can give very different values."], "caution": "Some of these results are doubtful; see the notes after them.", "substrate": {"formula": "Sr4P2O", "space_group": "I4/mmm", "lattice_lengths_A": [4.796, 4.796, 15.947], "face": "(001)", "cells_in_the_ending": 1, "outer_planes_before_relaxing": "Sr, P at 0.6 Å, Sr₂O at 2.8 Å", "on_the_relaxed_bare_face": "each element's outermost atom lies at a depth of 0.0 Å for Sr, 0.5 Å for P and 2.5 Å for O", "hse06_gap_eV": 1.91, "r2scan_rvv10_gap_without_spin_orbit_coupling_eV": 1.52, "spin_orbit_coupling_included": true, "bare_ionisation_energy_eV": 3.79, "bare_electron_affinity_eV": 1.89}, "film": {"formula": "AgInTe2", "space_group": "I-42d", "lattice_lengths_A": [6.496, 6.496, 12.691], "face": "(001)", "cells_in_the_ending": 1, "outer_planes_before_relaxing": "Te, AgIn at 1.6 Å (the cut goes through a plane of Te₂, and leaves it partly filled, with Te)", "on_the_relaxed_bare_face": "each element's outermost atom lies at a depth of 0.0 Å for Te, 1.7 Å for Ag and 2.0 Å for In", "note": "The lattice lengths are the unstrained crystal's, and the bare levels the strained film's.", "hse06_gap_eV": 0.8, "r2scan_rvv10_gap_without_spin_orbit_coupling_eV": 0.55, "spin_orbit_coupling_included": true, "bare_ionisation_energy_eV": 5.71, "bare_electron_affinity_eV": 4.91}, "fit": "1 cell of AgInTe₂(001) on 2 of Sr₄P₂O(001), with [100] along [1-10], in 46.0 Å² and 70 atoms; the film is strained by +4.4% and +4.4% in the plane and −7.0% along its normal", "values": {"valence_offset_eV": 0.07, "conduction_offset_eV": -1.04, "work_of_separation_J_per_m2": 1.25, "shortest_distance_across_A": 2.51, "interface_dipole_eV": 1.99, "alignment": "between types I and II, as the two valence edges are nearly level"}, "standard_errors": {}, "definitions": {"valence_offset_eV": "The film's valence edge less the substrate's.", "conduction_offset_eV": "The film's conduction edge less the substrate's.", "work_of_separation_J_per_m2": "The energy to part the interface into two relaxed slabs, with the film still strained.", "shortest_distance_across_A": "The shortest distance between an atom of the substrate and one of the film.", "interface_dipole_eV": "How far joining raises the film's levels against the substrate's, from where a common vacuum level puts them."}, "search": ["the learned potential PET-MAD, with D3's dispersion, relaxed 32 placings, and has a work of separation of 1.27 J/m² for this one", "Sr₄P₂O ends, before relaxing and in one cell of its face, in Sr, P at 0.6 Å, Sr₂O at 2.8 Å", "AgInTe₂ ends, before relaxing and in one cell of its face, in Te, AgIn at 1.6 Å (the cut goes through a plane of Te₂, and leaves it partly filled, with Te)"], "other_endings": [], "bonding": "shortest distance across 2.51 Å (Te–P, the film's atom first); contacts within 1.17 times their covalent radii and 0.7 Å of both atoms' shortest: Te–P 2.2 per nm² at 2.51 Å, In–P 2.2 per nm² at 2.65 Å, Ag–Sr 4.3 per nm² at 3.29–3.46 Å, Te–Sr 4.3 per nm² at 3.31–3.36 Å", "structure": {"cell_A": [[4.796, 4.796, 0.0], [-4.796, 4.796, 0.0], [0.0, 0.0, 57.6]], "symbols": "Sr P Sr Sr O P Sr Sr P Sr Sr O P Sr Sr P Sr Sr O P Sr Sr P Sr Sr O P Sr Sr P Sr Sr O P Sr Sr P Sr Sr O P Sr Te Ag In Te Te Ag In Te Te Ag In Te Te Ag In Te Te Ag In Te Te Ag In Te Te Ag In Te", "substrate_atoms": 42, "positions_from_the_learned_potential_A": [[0.0, 0.01, 7.17], [2.39, 2.39, 7.74], [-2.4, 4.8, 9.88], [-0.0, 2.4, 9.89], [-0.0, 9.59, 9.77], [2.4, 2.4, 12.09], [0.0, 0.0, 12.73], [2.4, 2.4, 15.12], [4.8, 4.8, 15.76], [0.0, 2.4, 17.91], [-2.4, 4.8, 17.91], [2.4, 2.4, 17.91], [0.0, 0.0, 20.07], [2.4, 2.4, 20.7], [0.0, 0.0, 23.1], [2.4, 2.4, 23.73], [-2.4, 4.84, 25.86], [0.05, 2.39, 25.84], [-0.01, 9.58, 25.63], [-2.38, 7.19, 28.16], [0.15, 9.01, 29.21], [0.0, 4.81, 7.17], [2.39, 7.19, 7.74], [2.4, 4.8, 9.88], [-0.0, 7.19, 9.89], [-0.0, 4.79, 9.77], [-2.4, 2.4, 12.09], [0.0, 4.8, 12.73], [-2.4, 2.4, 15.12], [-0.0, 4.8, 15.76], [0.0, 7.19, 17.91], [2.4, 4.8, 17.91], [-2.4, 2.4, 17.91], [0.0, 4.8, 20.07], [-2.4, 2.4, 20.7], [0.0, 4.8, 23.1], [2.4, 7.19, 23.73], [2.4, 4.82, 25.99], [-0.05, 7.18, 25.82], [0.02, 4.78, 25.64], [-2.39, 2.59, 27.72], [-0.2, 4.32, 29.18], [0.27, 8.88, 50.43], [-1.27, 7.64, 48.68], [-2.96, 3.53, 48.36], [2.44, 5.8, 47.34], [-2.3, 5.88, 46.95], [-0.13, 1.09, 45.65], [0.2, 5.84, 45.62], [0.16, 8.27, 44.17], [0.15, 3.45, 44.16], [-2.24, 3.46, 42.69], [2.56, 3.46, 42.69], [-2.23, 5.85, 41.21], [2.54, 5.86, 41.21], [0.16, 5.86, 39.74], [0.16, 1.06, 39.73], [0.16, 3.47, 38.26], [0.15, 8.25, 38.26], [2.55, 3.46, 36.79], [-2.24, 3.46, 36.78], [2.56, 5.85, 35.31], [-2.25, 5.86, 35.31], [0.19, 1.09, 33.81], [0.19, 5.88, 33.84], [-0.42, 8.23, 32.38], [0.2, 3.51, 32.32], [-2.53, 4.07, 31.72], [-2.48, 6.66, 30.79], [2.42, 6.32, 29.98]], "relaxed_positions_A": [[0.0, 0.01, 7.17], [2.39, 2.39, 7.74], [-2.4, 4.8, 9.88], [-0.0, 2.4, 9.89], [-0.0, 9.59, 9.77], [2.4, 2.4, 12.09], [0.0, 0.0, 12.73], [2.4, 2.4, 15.12], [4.8, 4.8, 15.76], [0.0, 2.4, 17.91], [-2.4, 4.8, 17.91], [2.4, 2.4, 17.91], [0.0, 0.0, 20.07], [2.4, 2.4, 20.7], [0.0, 0.0, 23.1], [2.4, 2.4, 23.73], [-2.4, 4.84, 25.84], [0.03, 2.39, 25.81], [-0.01, 9.58, 25.62], [-2.39, 7.22, 28.16], [0.13, 9.0, 29.18], [0.0, 4.81, 7.17], [2.39, 7.19, 7.74], [2.4, 4.8, 9.88], [-0.0, 7.19, 9.89], [-0.0, 4.79, 9.77], [-2.4, 2.4, 12.09], [0.0, 4.8, 12.73], [-2.4, 2.4, 15.12], [0.0, 4.8, 15.76], [0.0, 7.19, 17.91], [2.4, 4.8, 17.91], [-2.4, 2.4, 17.91], [0.0, 4.8, 20.07], [-2.4, 2.4, 20.7], [0.0, 4.8, 23.1], [2.4, 7.19, 23.73], [2.4, 4.82, 25.93], [-0.03, 7.19, 25.79], [0.01, 4.79, 25.63], [-2.4, 2.57, 27.73], [-0.2, 4.3, 29.16], [0.32, 8.85, 50.42], [-1.21, 7.61, 48.68], [-2.91, 3.49, 48.35], [2.5, 5.76, 47.34], [-2.25, 5.84, 46.95], [-0.07, 1.05, 45.65], [0.26, 5.8, 45.62], [0.21, 8.23, 44.17], [0.21, 3.42, 44.16], [-2.19, 3.43, 42.69], [2.61, 3.43, 42.68], [-2.18, 5.82, 41.21], [2.6, 5.83, 41.21], [0.21, 5.83, 39.73], [0.21, 1.03, 39.73], [0.21, 3.44, 38.26], [0.21, 8.21, 38.26], [2.61, 3.43, 36.78], [-2.19, 3.43, 36.78], [2.62, 5.82, 35.31], [-2.2, 5.83, 35.31], [0.25, 1.05, 33.81], [0.24, 5.87, 33.81], [-0.45, 8.21, 32.4], [0.18, 3.47, 32.34], [-2.54, 4.12, 31.7], [-2.49, 6.67, 30.75], [2.41, 6.36, 30.02]], "largest_force_eV_per_A": 0.026}, "notes_on_the_results": {"warnings": ["AgInTe₂'s bare levels, and so the dipole, are those of its partly filled plane, and may be far from a real surface's. So may the line-up, where the crystals hardly bond.", "The joined cell has rearranged, moving an atom of In in AgInTe₂ by 1.6 Å, and another search could end elsewhere.", "The crystals have begun to react or mix, and the values include that. These atoms have lost at least half of their shortest bonds to their own crystal, and are bonded to the other: 1 Te of AgInTe₂ (from In to P)."]}, "run_times": ["structure search with the learned potential PET-MAD and D3 (70 atoms): 129 s on 16 vCPUs (AMD EPYC).", "r²SCAN+rVV10 potentials and edges of a bulk crystal in our DFT code, 2 runs (7 to 8 atoms): 6 s each on 16 vCPUs (AMD EPYC).", "HSE06 band edges of a bulk crystal in our DFT code, 2 runs (7 to 8 atoms): 9 to 16 s each on 16 vCPUs (AMD EPYC).", "r²SCAN+rVV10 relaxation of a slab in our DFT code, 3 runs (28 to 70 atoms): 94 to 848 s each on 16 vCPUs (Intel Xeon).", "r²SCAN+rVV10 single point of a slab in our DFT code, 3 runs (28 to 70 atoms): 41 to 230 s each on 16 vCPUs (Intel Xeon)."]}